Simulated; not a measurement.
{"subject": "Diffusion of Ag along the Σ5 (210)[001] symmetric tilt boundary of Ir (fcc)", "series": ["Solutes and the host's own atoms diffusing along the Σ5 (210)[001] symmetric tilt boundary of Ir (fcc), in which the moving element changes", "Diffusion of Ag along grain boundaries of Ir (fcc), in which the boundary changes", "Diffusion of Ag along the Σ5 (210)[001] symmetric tilt boundary of metals, in which the host changes"], "method": "Plane-wave PAW r²SCAN, at a cutoff of 570 eV, with no spin–orbit coupling, zero-point energy, tunnelling or entropy. The periodic cell has 150 sites and one defect, 8.6 Å from its images. Its size is fixed, as are the atoms at its second boundary, 13.3 Å away. The perfect crystal's cell has 108 sites, and meshes that are about as dense. A learned potential proposed the defect's forms and the hops between them, some of several atoms at once, within about 4.5 Å of the boundary. An optimiser of ours then relaxed on r²SCAN's forces the forms that might be lowest, and the forms and saddles of the lowest routes, aiming at 0.03 eV/Å, on 5 k-points and with a Gaussian smearing of 0.25 eV. Those runs had no spin. It passed by those of the host's hops that the potential, corrected by the case's DFT results, put about 0.3 eV or more under their route's top. Hops in which atoms pass from site to site in a ring round the cell were left out. Each relaxed hop was traced from end to end, in steps that move no atom by more than about 1 Å, so a short one may have no points but its ends and its top. No frequencies were calculated. Each energy is a single point on 25 k-points, with a search for lower electronic states, extrapolated from a smearing of 0.15 eV. There the program solves a few k-points and interpolates to the rest, and the search's trials take a coarser mesh. The other methods are such single points on r²SCAN's deciding structures, on 25 k-points, scaled to their own volume of Ir: PBEsol (330 eV, lengths × 0.9959) and RPBE (330 eV, lengths × 1.011). Lengths, charges and moments are r²SCAN's. A route is a chain of hops that carries Ag on without end, at least partly along the named direction, and its migration barrier is its highest point over that defect's lowest form. A guest and its vacancy or extra atom travel together, within about half the cell's width, so routes on which they part are left out. Each activation energy counts from the lowest state in its own cell, so where the boundary binds the mover it can have a higher one than the crystal and still carry more. An activation energy adds the cost of forming that defect from the lowest state of Ag in the same cell, with the host's atoms taken from or given to the perfect crystal.", "known_errors": "In random cases without a gap, a second search, twice as hard and on another potential, changed the easiest direction's value by 0.03 eV on average (2% of the mean value), and by over 0.1 eV in 4 of 32, and the other direction's by 0.02 eV on average (1% of the mean value), and by over 0.1 eV in 3 of 32. In tests, mostly of metals' grain boundaries, a new search in a cell of about twice the area changed the easiest direction's value by 0.15 eV on average (8% of the mean value), and by over 0.1 eV in 7 of 12, and the other direction's by 0.13 eV on average (6% of the mean value), and by over 0.1 eV in 3 of 11. One ordered boundary or interface at 0 K isn't a real one, which is more disordered and has many routes.", "lab_check": "This sort missed its lab check, of activation energies in metals. Differences between guests in one metal were off by 0.41 eV, or 148% of their measured size. Differences between metals' self-diffusion were off by 0.50 eV, or 54% of their measured size. Most guests' measurements are of the triple product, which includes segregation, and were compared with the route's top over the guest in the perfect crystal. The median of three of our higher-energy boundaries stood for a polycrystal. Each was taken in its easiest direction, though a real polycrystal needs the harder ones too.", "clean_boundary": {"method": "r²SCAN", "crystal": "fcc", "sigma": 5, "disorientation_deg": 36.87, "energy_J_m2": 1.634, "excess_volume_A": 0.4, "work_of_separation_J_m2": 5.07, "roomiest_hole_radius_A": 2.25, "roomiest_hole_radius_in_the_bulk_A": 1.92, "repeat_in_coincidence_cells": 1, "found_by": "A search of 5,099 trials on interatomic potentials, ranked by the learned PET-MAD, varied the grains' slide, the boundary's number of atoms and its repeat, at the crystal's composition. r²SCAN relaxed the lowest candidates, and this is the lowest of those that ended soundly, or the simplest that ties with it."}, "in_the_perfect_crystal": [{"defect": "Ag on a site", "searched": {"PET-MAD": {"starts": 5, "forms": 1}, "r²SCAN": {"forms": 1}}, "forms": [{"form": "A", "Ag": {"neighbours_A": {"Ir": [2.76, 2.76, 2.76, 2.76, 2.76, 2.76, 2.76, 2.76, 2.76, 2.76, 2.76, 2.76]}, "next_atom_beyond_those_A": 3.83, "Voronoi_volume_A3": 14.8, "from_the_nearest_Ir_site_A": 0.0, "Bader_charge_e": 0.2}, "over_the_lowest_form_eV": {"r²SCAN": 0.0}}], "lowest_form_over_the_lowest_state_of_Ag_here_eV": {"r²SCAN": 0.0, "PBEsol": 0.0, "RPBE": 0.0}}, {"defect": "Ag in place of Ir, with one Ir vacancy", "searched": {"PET-MAD": {"starts": 20, "forms": 4, "paths": 9}, "r²SCAN": {"forms": 3, "paths": 2, "further_tops_looked_at": 1}}, "forms": [{"form": "A", "Ag": {"neighbours_A": {"Ir": [2.71, 2.71, 2.71, 2.71, 2.75, 2.75, 2.81, 2.81, 2.81, 2.81, 2.88]}, "next_atom_beyond_those_A": 3.7, "Voronoi_volume_A3": 16.3, "from_the_nearest_Ir_site_A": 0.14, "Bader_charge_e": 0.2}, "emptiest_Ir_site_before_it_was_emptied": {"neighbours_A": {"Ir": [2.72, 2.72, 2.72, 2.72, 2.72, 2.72, 2.72, 2.72, 2.72, 2.72, 2.72, 2.72]}, "next_atom_beyond_those_A": 3.84, "Voronoi_volume_A3": 14.2}, "nearest_atom_to_that_site_now_A": 2.57, "Ag_to_that_A": 2.57, "over_the_lowest_form_eV": {"r²SCAN": 0.0}}, {"form": "B", "Ag": {"neighbours_A": {"Ir": [2.75, 2.75, 2.75, 2.76, 2.76, 2.76, 2.76, 2.77, 2.77, 2.77, 2.77, 2.77]}, "next_atom_beyond_those_A": 3.82, "Voronoi_volume_A3": 14.9, "from_the_nearest_Ir_site_A": 0.01, "Bader_charge_e": 0.2}, "emptiest_Ir_site_before_it_was_emptied": {"neighbours_A": {"Ir": [2.72, 2.72, 2.72, 2.72, 2.72, 2.72, 2.72, 2.72, 2.72, 2.72, 2.72, 2.72]}, "next_atom_beyond_those_A": 3.84, "Voronoi_volume_A3": 14.2}, "nearest_atom_to_that_site_now_A": 2.64, "Ag_to_that_A": 4.7, "over_the_lowest_form_eV": {"r²SCAN": 0.16}}], "lowest_form_over_the_lowest_state_of_Ag_here_eV": {"r²SCAN": 1.46, "PBEsol": 1.69, "RPBE": 1.36}, "main_hops": [{"hop": 1, "between_forms": ["A", "A"], "atoms_that_move_A": [["Ag", 2.43]], "Ag_at_the_top": {"neighbours_A": {"Ir": [2.52, 2.52, 2.52, 2.52, 3.0, 3.0, 3.0, 3.0]}, "next_atom_beyond_those_A": 3.57, "Voronoi_volume_A3": 18.4, "Bader_charge_e": 0.22}, "top_over_its_two_ends_eV": {"r²SCAN": [1.09, 1.09]}, "top_over_the_lowest_form_eV": {"r²SCAN": 1.09}}, {"hop": 2, "between_forms": ["A", "B"], "atoms_that_move_A": [["Ir", 2.6]], "Ir_at_the_top": {"neighbours_A": {"Ir": [2.47, 2.49, 2.49, 2.5, 2.87, 2.93, 2.94, 2.94]}, "next_atom_beyond_those_A": 3.47, "Voronoi_volume_A3": 17.7, "Bader_charge_e": 0.08}, "top_over_its_two_ends_eV": {"r²SCAN": [2.58, 2.42]}, "top_over_the_lowest_form_eV": {"r²SCAN": 2.58}}], "lowest_route_in_any_direction": {"hops_in_a_repeat": 7, "repeat_A": 2.72, "highest_hop": 2, "migration_barrier_eV": {"r²SCAN": 2.58, "PBEsol": 2.72, "RPBE": 2.42}}}, {"defect": "Ag as an interstitial, or on a site beside an interstitial Ir atom", "not_calculated": "The learned potential put this defect's forms, and any routes that it found, over 1 eV above another's."}], "at_the_boundary": [{"defect": "Ag on a site", "searched": {"PET-MAD": {"starts": 26, "forms": 10}, "r²SCAN": {"forms": 1}}, "forms": [{"form": "A", "Ag": {"height_A": 0.03, "neighbours_A": {"Ir": [2.86, 2.87, 2.87, 2.87, 2.88, 2.88, 2.88, 2.88, 2.89, 2.89, 2.94, 2.94]}, "next_atom_beyond_those_A": 3.83, "Voronoi_volume_A3": 17.7, "from_the_nearest_Ir_site_A": 0.01, "Bader_charge_e": 0.22}, "over_the_lowest_form_eV": {"r²SCAN": 0.0}}], "lowest_form_over_the_lowest_state_of_Ag_here_eV": {"r²SCAN": 0.0, "PBEsol": 0.0, "RPBE": 0.0}}, {"defect": "Ag in place of Ir, with one Ir vacancy", "searched": {"PET-MAD": {"starts": 224, "forms": 237, "paths": 1140}, "r²SCAN": {"forms": 23, "paths": 16, "further_tops_looked_at": 21}}, "forms": [{"form": "A", "Ag": {"height_A": 0.49, "neighbours_A": {"Ir": [2.77, 2.8, 2.81, 2.93, 2.93, 2.98, 3.07, 3.07, 3.24, 3.44, 3.44]}, "next_atom_beyond_those_A": 3.51, "Voronoi_volume_A3": 20.7, "from_the_nearest_Ir_site_A": 0.75, "Bader_charge_e": 0.27}, "emptiest_Ir_site_before_it_was_emptied": {"height_A": 1.17, "neighbours_A": {"Ir": [2.41, 2.62, 2.62, 2.62, 2.64, 2.69, 2.69, 2.83, 2.85, 2.85]}, "next_atom_beyond_those_A": 3.68, "Voronoi_volume_A3": 14.9}, "nearest_atom_to_that_site_now_A": 1.66, "Ag_to_that_A": 1.66, "over_the_lowest_form_eV": {"r²SCAN": 0.0}}, {"form": "B", "Ag": {"height_A": 1.48, "neighbours_A": {"Ir": [2.71, 2.73, 2.73, 2.82, 2.82, 2.88, 2.88, 3.14, 3.17, 3.21, 3.27, 3.34]}, "next_atom_beyond_those_A": 3.55, "Voronoi_volume_A3": 18.8, "from_the_nearest_Ir_site_A": 0.54, "Bader_charge_e": 0.25}, "emptiest_Ir_site_before_it_was_emptied": {"height_A": 1.23, "neighbours_A": {"Ir": [2.41, 2.62, 2.62, 2.63, 2.64, 2.69, 2.69, 2.81, 2.87, 2.87]}, "next_atom_beyond_those_A": 3.68, "Voronoi_volume_A3": 15.0}, "nearest_atom_to_that_site_now_A": 2.21, "Ag_to_that_A": 2.28, "over_the_lowest_form_eV": {"r²SCAN": 0.3}}, {"form": "C", "Ag": {"height_A": 0.05, "neighbours_A": {"Ir": [2.82, 2.83, 2.85, 2.86, 2.87, 2.89, 2.89, 2.9, 2.93, 2.98, 3.02]}, "next_atom_beyond_those_A": 3.81, "Voronoi_volume_A3": 19.4, "from_the_nearest_Ir_site_A": 0.1, "Bader_charge_e": 0.23}, "emptiest_Ir_site_before_it_was_emptied": {"height_A": 1.84, "neighbours_A": {"Ir": [2.62, 2.69, 2.69, 2.74, 2.74, 2.74, 2.75, 2.77, 2.77, 2.8, 2.8]}, "next_atom_beyond_those_A": 3.74, "Voronoi_volume_A3": 15.5}, "nearest_atom_to_that_site_now_A": 2.63, "Ag_to_that_A": 2.7, "over_the_lowest_form_eV": {"r²SCAN": 0.48}}, {"form": "D", "Ag": {"height_A": 1.58, "neighbours_A": {"Ir": [2.72, 2.73, 2.74, 2.79, 2.8, 2.8, 2.83, 2.86, 2.87, 2.94, 2.99]}, "next_atom_beyond_those_A": 3.48, "Voronoi_volume_A3": 16.8, "from_the_nearest_Ir_site_A": 0.26, "Bader_charge_e": 0.21}, "emptiest_Ir_site_before_it_was_emptied": {"height_A": 1.23, "neighbours_A": {"Ir": [2.41, 2.62, 2.62, 2.63, 2.64, 2.69, 2.69, 2.81, 2.87, 2.87]}, "next_atom_beyond_those_A": 3.68, "Voronoi_volume_A3": 15.0}, "nearest_atom_to_that_site_now_A": 2.15, "Ag_to_that_A": 3.81, "over_the_lowest_form_eV": {"r²SCAN": 0.79}}, {"form": "E", "Ag": {"height_A": 1.46, "neighbours_A": {"Ir": [2.7, 2.71, 2.79, 2.8, 2.82, 2.89, 2.92, 2.93, 3.09, 3.11]}, "next_atom_beyond_those_A": 3.41, "Voronoi_volume_A3": 19.5, "from_the_nearest_Ir_site_A": 0.39, "Bader_charge_e": 0.25}, "emptiest_Ir_site_before_it_was_emptied": {"height_A": 0.02, "neighbours_A": {"Ir": [2.8, 2.8, 2.8, 2.8, 2.81, 2.83, 2.85, 2.85, 2.87, 2.87, 2.92, 2.94]}, "next_atom_beyond_those_A": 3.84, "Voronoi_volume_A3": 16.9}, "nearest_atom_to_that_site_now_A": 2.47, "Ag_to_that_A": 2.47, "over_the_lowest_form_eV": {"r²SCAN": 0.9}}, {"form": "F", "Ag": {"height_A": 1.23, "neighbours_A": {"Ir": [2.46, 2.64, 2.67, 2.67, 2.71, 2.73, 2.76, 2.8, 2.96, 2.98]}, "next_atom_beyond_those_A": 3.68, "Voronoi_volume_A3": 15.9, "from_the_nearest_Ir_site_A": 0.1, "Bader_charge_e": 0.15}, "emptiest_Ir_site_before_it_was_emptied": {"height_A": 1.17, "neighbours_A": {"Ir": [2.41, 2.62, 2.62, 2.62, 2.64, 2.69, 2.69, 2.83, 2.85, 2.85]}, "next_atom_beyond_those_A": 3.68, "Voronoi_volume_A3": 14.9}, "nearest_atom_to_that_site_now_A": 2.22, "Ag_to_that_A": 4.55, "over_the_lowest_form_eV": {"r²SCAN": 1.09}}, {"form": "G", "Ag": {"height_A": 1.21, "neighbours_A": {"Ir": [2.46, 2.66, 2.7, 2.7, 2.72, 2.73, 2.77, 2.84, 2.99, 3.0]}, "next_atom_beyond_those_A": 3.71, "Voronoi_volume_A3": 16.3, "from_the_nearest_Ir_site_A": 0.12, "Bader_charge_e": 0.14}, "emptiest_Ir_site_before_it_was_emptied": {"height_A": 1.84, "neighbours_A": {"Ir": [2.62, 2.69, 2.69, 2.74, 2.74, 2.74, 2.75, 2.77, 2.77, 2.8, 2.8]}, "next_atom_beyond_those_A": 3.74, "Voronoi_volume_A3": 15.5}, "nearest_atom_to_that_site_now_A": 2.51, "Ag_to_that_A": 3.95, "over_the_lowest_form_eV": {"r²SCAN": 1.56}}, {"form": "H", "Ag": {"height_A": 1.28, "neighbours_A": {"Ir": [2.47, 2.61, 2.61, 2.66, 2.67, 2.7, 2.77, 2.87, 2.87, 2.97]}, "next_atom_beyond_those_A": 3.62, "Voronoi_volume_A3": 15.4, "from_the_nearest_Ir_site_A": 0.13, "Bader_charge_e": 0.12}, "emptiest_Ir_site_before_it_was_emptied": {"height_A": 1.23, "neighbours_A": {"Ir": [2.41, 2.62, 2.62, 2.63, 2.64, 2.69, 2.69, 2.81, 2.87, 2.87]}, "next_atom_beyond_those_A": 3.68, "Voronoi_volume_A3": 15.0}, "nearest_atom_to_that_site_now_A": 1.85, "Ag_to_that_A": 3.96, "host_atoms_well_off_their_sites": 1, "over_the_lowest_form_eV": {"r²SCAN": 1.88}}], "lowest_form_over_the_lowest_state_of_Ag_here_eV": {"r²SCAN": 1.12, "PBEsol": 1.21, "RPBE": 0.99}, "main_hops": [{"hop": 1, "between_forms": ["C", "E"], "atoms_that_move_A": [["Ag", 2.38]], "Ag_at_the_top": {"height_A": 0.68, "neighbours_A": {"Ir": [2.6, 2.64, 2.77, 2.83, 2.86, 2.95, 3.07]}, "next_atom_beyond_those_A": 3.33, "Voronoi_volume_A3": 21.1, "Bader_charge_e": 0.26}, "top_over_its_two_ends_eV": {"r²SCAN": [0.55, 0.12]}, "top_over_the_lowest_form_eV": {"r²SCAN": 1.02}}, {"hop": 2, "between_forms": ["H", "B"], "atoms_that_move_A": [["Ag", 2.34], ["Ir", 1.96]], "Ag_at_the_top": {"height_A": 1.28, "neighbours_A": {"Ir": [2.48, 2.59, 2.69, 2.69, 2.7, 2.74, 2.81, 2.88, 3.03, 3.09]}, "next_atom_beyond_those_A": 3.55, "Voronoi_volume_A3": 16.2, "Bader_charge_e": 0.15}, "top_over_its_two_ends_eV": {"r²SCAN": [0.05, 1.63]}, "top_over_the_lowest_form_eV": {"r²SCAN": 1.93}}, {"hop": 3, "between_forms": ["E", "D"], "atoms_that_move_A": [["Ir", 2.71]], "Ir_at_the_top": {"height_A": 0.79, "neighbours_A": {"Ir": [2.35, 2.43, 2.46]}, "next_atom_beyond_those_A": 2.8, "Voronoi_volume_A3": 19.4, "Bader_charge_e": 0.05}, "top_over_its_two_ends_eV": {"r²SCAN": [1.11, 1.23]}, "top_over_the_lowest_form_eV": {"r²SCAN": 2.02}}, {"hop": 4, "between_forms": ["F", "G"], "atoms_that_move_A": [["Ir", 2.74]], "Ir_at_the_top": {"height_A": 1.12, "neighbours_A": {"Ir": [2.45, 2.54, 2.58, 2.59, 2.78, 2.86]}, "next_atom_beyond_those_A": 3.15, "Voronoi_volume_A3": 18.6, "Bader_charge_e": 0.04}, "top_over_its_two_ends_eV": {"r²SCAN": [1.27, 0.8]}, "top_over_the_lowest_form_eV": {"r²SCAN": 2.36}}], "lowest_route_along_[001]": {"hops_in_a_repeat": 11, "repeat_A": {"[001]": 3.84, "[1-20]": 0.0}, "highest_hop": 3, "migration_barrier_eV": {"r²SCAN": 2.02, "PBEsol": 2.24, "RPBE": 1.93}}, "lowest_route_along_[1-20]": {"hops_in_a_repeat": 14, "repeat_A": {"[001]": 1.92, "[1-20]": 4.3}, "highest_hop": 4, "migration_barrier_eV": {"r²SCAN": 2.36, "PBEsol": 2.35, "RPBE": 2.26}}}, {"defect": "Ag as an interstitial, or on a site beside an interstitial Ir atom", "searched": {"PET-MAD": {"starts": 152, "forms": 42, "paths": 713}, "r²SCAN": {"forms": 6, "paths": 4, "further_tops_looked_at": 11}}, "forms": [{"form": "A", "Ag": {"height_A": 0.04, "neighbours_A": {"Ir": [2.77, 2.78, 2.8, 2.86, 2.89, 2.9, 2.95, 2.95, 2.95, 2.96, 3.04, 3.05, 3.07]}, "next_atom_beyond_those_A": 3.74, "Voronoi_volume_A3": 17.7, "from_the_nearest_Ir_site_A": 0.12, "Bader_charge_e": 0.25}, "Ir_atom_farthest_off_a_site": {"height_A": 0.07, "neighbours_A": {"Ir": [2.39, 2.4, 2.53, 2.54, 2.55, 2.55, 2.61, 2.75], "Ag": [2.77]}, "next_atom_beyond_those_A": 3.16, "Voronoi_volume_A3": 13.2, "from_the_nearest_Ir_site_A": 2.11}, "Ag_to_that_A": 2.77, "host_atoms_well_off_their_sites": 1, "over_the_lowest_form_eV": {"r²SCAN": 0.0}}, {"form": "B", "Ag": {"height_A": 1.26, "neighbours_A": {"Ir": [2.53, 2.54, 2.57, 2.64, 2.7, 2.71, 2.86, 2.86, 2.93, 3.08]}, "next_atom_beyond_those_A": 3.22, "Voronoi_volume_A3": 15.7, "from_the_nearest_Ir_site_A": 0.3, "Bader_charge_e": 0.16}, "Ir_atom_farthest_off_a_site": {"height_A": 0.14, "neighbours_A": {"Ir": [2.37, 2.44, 2.53, 2.54, 2.55, 2.61, 2.77, 2.79, 3.05], "Ag": [2.57]}, "next_atom_beyond_those_A": 3.38, "Voronoi_volume_A3": 13.2, "from_the_nearest_Ir_site_A": 2.06}, "Ag_to_that_A": 2.57, "host_atoms_well_off_their_sites": 1, "over_the_lowest_form_eV": {"r²SCAN": 0.81}}, {"form": "C", "Ag": {"height_A": 0.04, "neighbours_A": {"Ir": [2.43, 2.43, 2.56, 2.56, 2.56, 2.56, 2.7, 2.78, 2.78]}, "next_atom_beyond_those_A": 3.19, "Voronoi_volume_A3": 13.7, "from_the_nearest_Ir_site_A": 2.11, "Bader_charge_e": 0.04}, "over_the_lowest_form_eV": {"r²SCAN": 1.04}}, {"form": "D", "Ag": {"height_A": 1.25, "neighbours_A": {"Ir": [2.52, 2.69, 2.69, 2.71, 2.71, 2.84, 2.84, 2.86, 2.86, 2.98, 2.98]}, "next_atom_beyond_those_A": 3.68, "Voronoi_volume_A3": 16.2, "from_the_nearest_Ir_site_A": 0.02, "Bader_charge_e": 0.16}, "Ir_atom_farthest_off_a_site": {"height_A": 0.04, "neighbours_A": {"Ir": [2.27, 2.39, 2.41, 2.52, 2.55]}, "next_atom_beyond_those_A": 2.83, "Voronoi_volume_A3": 15.0, "from_the_nearest_Ir_site_A": 1.16}, "Ag_to_that_A": 2.86, "host_atoms_well_off_their_sites": 2, "over_the_lowest_form_eV": {"r²SCAN": 1.48}}], "lowest_form_over_the_lowest_state_of_Ag_here_eV": {"r²SCAN": 1.84, "PBEsol": 1.86, "RPBE": 1.64}, "main_hops": [{"hop": 1, "between_forms": ["C", "B"], "atoms_that_move_A": [["Ir", 2.2], ["Ag", 2.17]], "Ag_at_the_top": {"height_A": 0.39, "neighbours_A": {"Ir": [2.44, 2.51, 2.58, 2.62, 2.64, 2.66, 2.74, 2.85, 2.86]}, "next_atom_beyond_those_A": 3.16, "Voronoi_volume_A3": 14.8, "Bader_charge_e": 0.11}, "top_over_its_two_ends_eV": {"r²SCAN": [0.73, 0.96]}, "top_over_the_lowest_form_eV": {"r²SCAN": 1.77}}, {"hop": 2, "between_forms": ["B", "D"], "atoms_that_move_A": [["Ir", 1.82], ["Ir", 1.11]], "Ir_at_the_top": {"height_A": 0.04, "neighbours_A": {"Ir": [2.35, 2.37, 2.51, 2.56, 2.68, 2.72, 2.76, 2.95, 2.98], "Ag": [2.79]}, "next_atom_beyond_those_A": 3.3, "Voronoi_volume_A3": 13.9, "Bader_charge_e": -0.09}, "top_over_its_two_ends_eV": {"r²SCAN": [1.18, 0.51]}, "top_over_the_lowest_form_eV": {"r²SCAN": 1.99}}, {"hop": 3, "between_forms": ["C", "A"], "atoms_that_move_A": [["Ir", 2.53], ["Ag", 2.44]], "Ag_at_the_top": {"height_A": 0.03, "neighbours_A": {"Ir": [2.46, 2.49, 2.49, 2.57, 2.57, 2.85, 2.86, 2.9, 2.9]}, "next_atom_beyond_those_A": 3.43, "Voronoi_volume_A3": 15.5, "Bader_charge_e": 0.16}, "top_over_its_two_ends_eV": {"r²SCAN": [1.63, 2.67]}, "top_over_the_lowest_form_eV": {"r²SCAN": 2.67}}], "lowest_route_along_[001]": {"hops_in_a_repeat": 4, "repeat_A": {"[001]": 3.85, "[1-20]": 0.0}, "highest_hop": 2, "migration_barrier_eV": {"r²SCAN": 1.99, "PBEsol": 1.92, "RPBE": 1.85}}, "lowest_route_along_[1-20]": {"hops_in_a_repeat": 2, "repeat_A": {"[001]": 1.92, "[1-20]": 4.3}, "highest_hop": 3, "migration_barrier_eV": {"r²SCAN": 2.67, "PBEsol": 2.65, "RPBE": 2.52}}}], "result": {"in the perfect crystal": {"carried_in_r²SCAN_by": "Ag in place of Ir, with one Ir vacancy", "activation_energy_eV": {"r²SCAN": 4.04, "PBEsol": 4.41, "RPBE": 3.78}}, "along [001]": {"carried_in_r²SCAN_by": "Ag in place of Ir, with one Ir vacancy", "activation_energy_eV": {"r²SCAN": 3.14, "PBEsol": 3.45, "RPBE": 2.91}}, "along [1-20]": {"carried_in_r²SCAN_by": "Ag in place of Ir, with one Ir vacancy", "activation_energy_eV": {"r²SCAN": 3.48, "PBEsol": 3.56, "RPBE": 3.25}}, "segregation_energy_eV_negative_if_bound": {"r²SCAN": -1.03, "PBEsol": -0.98, "RPBE": -1.02}, "easiest_top_over_the_lowest_state_in_the_perfect_crystal_eV": {"r²SCAN": 2.11, "PBEsol": 2.47, "RPBE": 1.89}, "easiest_direction_less_the_perfect_crystal_eV": {"r²SCAN": -0.9, "PBEsol": -0.96, "RPBE": -0.86}, "agreement": "The methods agree on the sign. In r²SCAN, PBEsol and RPBE the activation energy is lower along the boundary. They span 0.10 eV, or 10% of the largest.", "with_the_segregation_energy_counted": {"about": "That difference plus the segregation energy is the change in the activation energy of the flux of Ag, while it's dilute and in equilibrium with the perfect crystal. A strongly bound one soon fills its sites, and then gains less.", "easiest_direction_less_the_perfect_crystal_eV": {"r²SCAN": -1.93, "PBEsol": -1.94, "RPBE": -1.89}, "agreement": "The methods agree on the sign. In r²SCAN, PBEsol and RPBE that flux has a lower activation energy along the boundary. They span 0.05 eV, or 3% of the largest."}, "log10_rates": {"about": "The common logarithm of (kT/h) exp(−E/kT), per second, with that activation energy as E. The prefactor is assumed, and entropies and correlation are left out, so it may be off by a few powers of ten.", "at_100_C": {"easiest direction": {"r²SCAN": -29.5, "PBEsol": -33.7, "RPBE": -26.4, "spread": 7.3}, "perfect crystal": {"r²SCAN": -41.7, "PBEsol": -46.7, "RPBE": -38.2, "spread": 8.5}}, "at_400_C": {"easiest direction": {"r²SCAN": -10.4, "PBEsol": -12.7, "RPBE": -8.6, "spread": 4.1}, "perfect crystal": {"r²SCAN": -17.1, "PBEsol": -19.9, "RPBE": -15.2, "spread": 4.7}}}}, "structures": {"of": "Ag in place of Ir, with one Ir vacancy, at the boundary, relaxed in r²SCAN", "cell_A": [[9.6125, 4.2988, 0.0], [0.0, 8.5976, 0.0], [0.0, 0.0, 26.6006]], "boundary_at_z_A": 13.3, "symbols": "Ir Ir Ir Ir Ir Ir Ir Ir Ir Ir Ir Ir Ir Ir Ir Ir Ir Ir Ir Ir Ir Ir Ir Ir Ir Ir Ir Ir Ir Ir Ir Ir Ir Ir Ir Ir Ir Ir Ir Ir Ir Ir Ir Ir Ir Ir Ir Ir Ir Ir Ir Ir Ir Ir Ir Ir Ir Ir Ir Ir Ir Ir Ir Ir Ir Ir Ir Ir Ir Ir Ir Ir Ir Ir Ir Ir Ir Ir Ir Ir Ir Ir Ir Ir Ir Ir Ir Ir Ir Ir Ir Ir Ir Ir Ir Ir Ir Ir Ir Ir Ir Ir Ir Ir Ir Ir Ir Ir Ir Ir Ir Ir Ir Ir Ir Ir Ir Ir Ir Ir Ir Ir Ir Ir Ir Ir Ir Ir Ir Ir Ir Ir Ir Ir Ir Ir Ir Ir Ir Ir Ir Ir Ir Ir Ir Ir Ir Ir Ag", "lowest_form_A": [[3.84, 0.48, 1.17], [3.84, 3.02, 1.84], [3.84, 3.0, 24.7], [3.84, 0.45, 25.37], [1.92, 2.21, 26.58], [5.77, 4.78, 1.17], [5.77, 7.32, 1.84], [5.77, 7.3, 24.7], [5.77, 4.75, 25.37], [3.84, 6.51, 26.58], [7.69, 9.08, 1.17], [7.69, 11.62, 1.84], [7.69, 11.59, 24.7], [7.69, 9.05, 25.37], [5.77, 10.81, 26.58], [9.61, 4.78, 1.17], [9.61, 7.32, 1.84], [9.61, 7.3, 24.7], [9.61, 4.75, 25.37], [7.69, 6.51, 26.58], [11.54, 9.08, 1.17], [11.54, 11.62, 1.84], [11.54, 11.59, 24.7], [11.54, 9.05, 25.37], [9.61, 10.81, 26.58], [1.92, 1.3, 2.76], [1.92, 3.86, 3.65], [3.84, 2.16, 4.46], [1.92, 0.44, 5.34], [1.92, 3.02, 6.26], [3.84, 1.31, 7.02], [3.84, 3.89, 7.95], [1.92, 2.19, 8.84], [3.84, 0.48, 9.61], [3.81, 3.03, 10.57], [1.92, 1.31, 11.4], [3.93, 2.03, 13.3], [1.92, 1.3, 15.14], [3.79, 3.01, 15.95], [3.84, 0.45, 16.93], [1.92, 2.16, 17.69], [3.84, 3.87, 18.59], [3.84, 1.28, 19.51], [1.92, 3.0, 20.28], [1.92, 0.41, 21.2], [3.84, 2.13, 22.08], [1.92, 3.83, 22.89], [1.92, 1.27, 23.78], [3.84, 5.6, 2.76], [3.84, 8.16, 3.65], [5.77, 6.46, 4.46], [3.85, 4.73, 5.35], [3.85, 7.32, 6.25], [5.78, 5.62, 7.04], [5.77, 8.2, 7.92], [3.84, 6.47, 8.82], [5.77, 4.76, 9.61], [5.77, 7.33, 10.5], [3.87, 5.61, 11.42], [3.86, 8.17, 12.06], [5.79, 6.39, 13.28], [3.87, 8.14, 14.48], [3.86, 5.58, 15.13], [5.77, 7.3, 16.04], [5.77, 4.73, 16.93], [3.84, 6.43, 17.72], [5.77, 8.17, 18.62], [5.78, 5.59, 19.5], [3.85, 7.28, 20.29], [3.85, 4.71, 21.19], [5.77, 6.43, 22.08], [3.84, 8.13, 22.89], [3.84, 5.57, 23.78], [5.77, 9.9, 2.75], [5.77, 12.46, 3.65], [7.69, 10.76, 4.46], [5.76, 9.03, 5.34], [5.76, 11.62, 6.24], [7.68, 9.91, 7.04], [7.69, 12.49, 7.92], [5.75, 10.77, 8.8], [7.69, 9.06, 9.61], [7.69, 11.63, 10.5], [5.78, 9.91, 11.41], [5.76, 12.45, 12.07], [7.67, 10.69, 13.28], [5.75, 12.41, 14.47], [5.78, 9.88, 15.14], [7.69, 11.6, 16.04], [7.69, 9.03, 16.93], [5.76, 10.74, 17.74], [7.69, 12.46, 18.62], [7.68, 9.88, 19.5], [5.76, 11.59, 20.3], [5.76, 9.01, 21.2], [7.69, 10.73, 22.08], [5.77, 12.43, 22.89], [5.77, 9.88, 23.78], [7.69, 5.6, 2.75], [7.69, 8.16, 3.65], [9.61, 6.46, 4.46], [7.69, 4.74, 5.34], [7.7, 7.32, 6.24], [9.62, 5.61, 7.02], [9.62, 8.19, 7.95], [7.7, 6.48, 8.8], [9.62, 4.78, 9.61], [9.65, 7.33, 10.57], [7.68, 5.61, 11.41], [7.7, 8.15, 12.07], [9.53, 6.33, 13.3], [7.7, 8.11, 14.47], [7.68, 5.58, 15.14], [9.67, 7.31, 15.95], [9.62, 4.75, 16.93], [7.7, 6.44, 17.74], [9.62, 8.17, 18.59], [9.62, 5.58, 19.51], [7.7, 7.3, 20.3], [7.69, 4.71, 21.2], [9.61, 6.43, 22.08], [7.69, 8.14, 22.89], [7.69, 5.58, 23.78], [9.61, 9.9, 2.76], [9.61, 12.46, 3.65], [11.54, 10.75, 4.49], [9.61, 9.03, 5.35], [9.61, 11.62, 6.25], [11.54, 9.9, 7.06], [11.54, 12.49, 7.93], [9.62, 10.76, 8.82], [11.54, 9.06, 9.68], [11.53, 11.61, 10.54], [9.59, 9.91, 11.42], [9.59, 12.47, 12.06], [11.54, 10.96, 13.29], [9.59, 12.44, 14.48], [9.6, 9.88, 15.13], [11.54, 11.58, 16.0], [11.54, 9.02, 16.84], [9.62, 10.73, 17.72], [11.54, 12.47, 18.61], [11.54, 9.88, 19.48], [9.61, 11.58, 20.29], [9.61, 9.01, 21.19], [11.54, 10.72, 22.05], [9.61, 12.43, 22.89], [9.61, 9.87, 23.78], [1.92, 3.93, 12.82]], "top_of_the_easiest_route_A": [[3.84, 0.48, 1.17], [3.84, 3.02, 1.84], [3.84, 3.0, 24.7], [3.84, 0.45, 25.37], [1.92, 2.21, 26.58], [5.77, 4.78, 1.17], [5.77, 7.32, 1.84], [5.77, 7.3, 24.7], [5.77, 4.75, 25.37], [3.84, 6.51, 26.58], [7.69, 9.08, 1.17], [7.69, 11.62, 1.84], [7.69, 11.59, 24.7], [7.69, 9.05, 25.37], [5.77, 10.81, 26.58], [9.61, 4.78, 1.17], [9.61, 7.32, 1.84], [9.61, 7.3, 24.7], [9.61, 4.75, 25.37], [7.69, 6.51, 26.58], [11.54, 9.08, 1.17], [11.54, 11.62, 1.84], [11.54, 11.59, 24.7], [11.54, 9.05, 25.37], [9.61, 10.81, 26.58], [1.92, 1.31, 2.76], [1.92, 3.87, 3.64], [3.85, 2.17, 4.47], [1.92, 0.46, 5.34], [1.92, 3.04, 6.22], [3.85, 1.35, 7.05], [3.84, 3.93, 7.91], [1.92, 2.22, 8.78], [3.85, 0.51, 9.72], [3.85, 3.08, 10.55], [1.8, 1.38, 11.35], [1.86, 3.91, 12.08], [1.89, 3.9, 14.45], [3.84, 2.98, 16.05], [3.84, 0.38, 16.87], [1.92, 2.1, 17.75], [3.84, 3.83, 18.64], [3.84, 1.24, 19.49], [1.92, 2.96, 20.31], [1.92, 0.39, 21.2], [3.85, 2.11, 22.08], [1.92, 3.81, 22.88], [1.92, 1.26, 23.79], [3.84, 5.6, 2.76], [3.85, 8.17, 3.65], [5.77, 6.48, 4.46], [3.84, 4.76, 5.34], [3.84, 7.35, 6.26], [5.77, 5.64, 7.01], [5.75, 8.23, 7.95], [3.84, 6.52, 8.85], [5.75, 4.81, 9.6], [5.74, 7.36, 10.57], [3.85, 5.61, 11.41], [3.88, 9.36, 12.51], [5.8, 6.34, 13.32], [3.91, 7.93, 14.36], [3.87, 5.47, 15.12], [5.78, 7.23, 16.03], [5.76, 4.68, 16.94], [3.84, 6.4, 17.74], [5.76, 8.12, 18.61], [5.77, 5.55, 19.52], [3.84, 7.26, 20.3], [3.85, 4.68, 21.2], [5.77, 6.41, 22.08], [3.84, 8.12, 22.89], [3.84, 5.56, 23.78], [5.77, 9.9, 2.76], [5.77, 12.47, 3.64], [7.69, 10.78, 4.46], [5.77, 9.05, 5.34], [5.77, 11.64, 6.22], [7.71, 9.95, 7.03], [7.69, 12.53, 7.91], [5.78, 10.82, 8.78], [7.69, 9.12, 9.59], [7.72, 11.69, 10.47], [5.93, 9.98, 11.35], [5.82, 12.52, 12.08], [7.7, 10.66, 13.33], [5.78, 12.36, 14.46], [5.73, 9.83, 15.1], [7.67, 11.54, 16.06], [7.68, 8.98, 16.94], [5.76, 10.68, 17.74], [7.69, 12.42, 18.63], [7.69, 9.85, 19.52], [5.77, 11.56, 20.29], [5.77, 8.98, 21.21], [7.69, 10.71, 22.08], [5.77, 12.42, 22.89], [5.77, 9.86, 23.78], [7.69, 5.61, 2.75], [7.69, 8.18, 3.65], [9.61, 6.48, 4.46], [7.69, 4.76, 5.33], [7.68, 7.36, 6.23], [9.6, 5.65, 7.03], [9.62, 8.23, 7.91], [7.67, 6.52, 8.78], [9.62, 4.82, 9.59], [9.59, 7.37, 10.47], [7.68, 5.64, 11.39], [7.69, 8.19, 12.06], [9.51, 6.48, 13.2], [7.69, 8.07, 14.48], [7.73, 5.53, 15.15], [9.63, 7.24, 16.03], [9.62, 4.69, 16.93], [7.69, 6.39, 17.76], [9.61, 8.12, 18.62], [9.61, 5.55, 19.51], [7.68, 7.26, 20.3], [7.69, 4.68, 21.21], [9.61, 6.41, 22.09], [7.69, 8.12, 22.89], [7.69, 5.57, 23.79], [9.61, 9.91, 2.75], [9.61, 12.48, 3.65], [11.54, 10.78, 4.46], [9.61, 9.06, 5.33], [9.62, 11.65, 6.24], [11.54, 9.94, 7.02], [11.56, 12.53, 7.95], [9.64, 10.82, 8.79], [11.55, 9.11, 9.6], [11.57, 11.65, 10.59], [9.6, 9.96, 11.4], [9.62, 12.52, 12.09], [11.52, 10.68, 13.31], [9.55, 12.32, 14.48], [9.58, 9.83, 15.17], [11.55, 11.52, 16.0], [11.54, 8.98, 16.96], [9.61, 10.7, 17.76], [11.54, 12.43, 18.59], [11.53, 9.85, 19.53], [9.62, 11.56, 20.3], [9.61, 8.98, 21.21], [11.54, 10.71, 22.08], [9.61, 12.42, 22.89], [9.61, 9.86, 23.79], [2.02, 1.24, 14.78]]}, "run_times": ["search for forms and paths on the learned potential PET-MAD, 20 runs (107 to 151 atoms): 2 to 4,401 s each on 8 vCPUs (AMD EPYC, Intel Xeon).", "search for forms and paths on the learned potential PET-MAD, 2 runs (149 to 151 atoms): 4,352 to 4,937 s each on 16 vCPUs (Intel Xeon).", "force constants on the learned potential PET-MAD, from which DFT's optimiser starts, 21 runs (149 to 151 atoms): 45 to 231 s each on 8 vCPUs (AMD EPYC, Intel Xeon).", "r²SCAN relaxations of forms, paths and saddles in the DFT code, 24 runs (149 to 151 atoms): 14 to 209 s each on one H100.", "r²SCAN single point, with a search for lower electronic states, in the DFT code, 25 runs (107 to 151 atoms): 41 to 86 s each on one H100.", "PBEsol stresses of the perfect crystal, for its lattice, in the DFT code (1 atoms): 5 s on 16 vCPUs (AMD EPYC).", "PBEsol single point, with a search for lower electronic states, in the DFT code, 7 runs (149 to 151 atoms): 23 to 37 s each on one H100.", "RPBE stresses of the perfect crystal, for its lattice, in the DFT code (1 atoms): 5 s on 16 vCPUs (AMD EPYC).", "RPBE single point, with a search for lower electronic states, in the DFT code, 7 runs (149 to 151 atoms): 25 to 35 s each on one H100.", "r²SCAN single point, with a search for lower electronic states, in the DFT code, 2 runs (108 to 150 atoms): 49 to 64 s each on one H200.", "PBEsol single point, with a search for lower electronic states, in the DFT code (150 atoms): 23 s on one H200.", "RPBE single point, with a search for lower electronic states, in the DFT code (150 atoms): 28 s on one H200.", "r²SCAN relaxations of forms, paths and saddles in the DFT code, 5 runs (107 to 108 atoms): 437 to 1,102 s each on 8 vCPUs (AMD EPYC, AMD EPYC 9755, Intel Xeon).", "PBEsol single point, with a search for lower electronic states, in the DFT code, 4 runs (107 to 108 atoms): 218 to 290 s each on 8 vCPUs (AMD EPYC, AMD EPYC 9755).", "RPBE single point, with a search for lower electronic states, in the DFT code, 4 runs (107 to 108 atoms): 215 to 393 s each on 8 vCPUs (AMD EPYC, AMD EPYC 9755)."]}